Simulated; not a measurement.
{"material": "Cmm2 V₂MoO₈(010) on R-3m RbTmS₂(10-14)", "family": "junctions of semiconductors and insulators", "design": {"substrate": "RbTmS2", "film": "V2MoO8", "fit": 1}, "method": "One abrupt interface between two stoichiometric slabs in vacuum, at 0 K, with the film strained to the substrate. Indices are on the axes of each space group's standard setting. Each crystal was relaxed beforehand in r²SCAN+rVV10 in VASP. The learned potential PET-MAD ranked its faces and endings, and with D3 chose the arrangement, and but for magnetic metals and some other magnets set the film's thinning and inner displacements and each slab's far face, which DFT holds as they are. r²SCAN+rVV10 in our DFT code (PAW, 480 eV, dipole correction) relaxed up to 6 Å on each side of the interface, and the same atoms of each slab alone, for up to three pairs of endings. The values are those of the pair with the highest work of separation less the cost of its two cuts, which is the potential's less what the bare slabs gain in DFT. Band edges are those of the unstrained bulk crystals in HSE06, plus any spin–orbit shift from r²SCAN in VASP, lined up by the atoms' potentials in each slab's middle, and followed to the interface along any field there.", "check_against_measurements": {"summary": "The valence offsets were compared with published measurements on 103 pairs, whatever face was measured, and the conduction offsets on 40, many of them derived from measured gaps. They were 0.91 and 0.93 eV off (root mean square). Half of the valence offsets were within 0.38 eV, but 19 missed by over 1 eV, and the worst by 3.9 eV. Sorted afterwards, those with a face that is said to be made neutral by a partly filled plane, or with a warning of a field, did no better than predicting no change, and those with a gap of over 6 eV were about 1.2 eV off. The work and the dipole are unchecked. About a fifth of the library was added after this comparison: most of its magnets, ordered alloys and semimetals, every crystal of over 24 atoms, and those with Pr, Nd or a noble gas.", "properties": {"valence offset": {"bar": "missed, with a mean error in a change of 0.92 eV, against a bar of 0.35 and 1.76 for predicting no change", "least_change_taken_as_resolved": "0.95 eV"}, "conduction offset": {"bar": "missed, with a mean error in a change of 0.70 eV, against a bar of 0.35 and 1.42 for predicting no change", "least_change_taken_as_resolved": "0.95 eV"}}}, "warnings": ["The 4f electrons of Tm are held in the core, as for a trivalent atom, by pslibrary's PAW files with an added f projector that was set by agreement with VASP.", "Nothing tests how far the two crystals would react in time, or whether this interface could be grown. Other faces, endings or oxygen contents can give very different values."], "caution": "Some of these results are doubtful; see the notes after them.", "substrate": {"formula": "RbTmS2", "space_group": "R-3m", "lattice_lengths_A": [3.982, 3.982, 22.815], "face": "(10-14)", "cells_in_the_ending": 1, "outer_planes_before_relaxing": "RbTmS, S at 0.5 Å, RbTmS at 3.1 Å", "on_the_relaxed_bare_face": "each element's outermost atom lies at a depth of 0.0 Å for Rb, 0.1 Å for S and 0.6 Å for Tm", "hse06_gap_eV": 3.18, "r2scan_rvv10_gap_without_spin_orbit_coupling_eV": 2.65, "spin_orbit_coupling_included": true, "bare_ionisation_energy_eV": 5.11, "bare_electron_affinity_eV": 1.93}, "film": {"formula": "V2MoO8", "space_group": "Cmm2", "lattice_lengths_A": [3.654, 19.198, 3.999], "face": "(010)", "cells_in_the_ending": 1, "outer_planes_before_relaxing": "O, VO at 0.4 Å, O at 2.1 Å", "on_the_relaxed_bare_face": "each element's outermost atom lies at a depth of 0.0 Å for O, 0.5 Å for V and 4.1 Å for Mo", "note": "The lattice lengths are the unstrained crystal's, and the bare levels the strained film's.", "hse06_gap_eV": 1.95, "r2scan_rvv10_gap_without_spin_orbit_coupling_eV": 1.01, "spin_orbit_coupling_included": true, "bare_ionisation_energy_eV": 7.95, "bare_electron_affinity_eV": 6.0}, "fit": "5 cells of V₂MoO₈(010) on 2 of RbTmS₂(10-14), with [001] along [1-210], in 70.8 Å² and 221 atoms; the film is strained by −0.4% and −2.7% in the plane and +1.2% along its normal", "values": {"valence_offset_eV": -1.56, "conduction_offset_eV": -2.8, "work_of_separation_J_per_m2": 0.95, "shortest_distance_across_A": 2.26, "interface_dipole_eV": 1.28, "alignment": "staggered (type II), with the lower conduction edge in V₂MoO₈ and the higher valence edge in RbTmS₂"}, "standard_errors": {"valence_offset_eV": 0.2, "conduction_offset_eV": 0.2, "interface_dipole_eV": 0.2}, "definitions": {"valence_offset_eV": "The film's valence edge less the substrate's.", "conduction_offset_eV": "The film's conduction edge less the substrate's.", "work_of_separation_J_per_m2": "The energy to part the interface into two relaxed slabs, with the film still strained.", "shortest_distance_across_A": "The shortest distance between an atom of the substrate and one of the film.", "interface_dipole_eV": "How far joining raises the film's levels against the substrate's, from where a common vacuum level puts them.", "standard_errors": "Rough allowances for tied endings, a field in a slab, charge in r²SCAN's bands or a semimetal's gap on the k-mesh. They aren't statistical, and leave out the method's own error."}, "search": ["the learned potential PET-MAD, with D3's dispersion, relaxed 32 placings, and has a work of separation of 0.99 J/m² for this one", "RbTmS₂ ends, before relaxing and in one cell of its face, in RbTmS, S at 0.5 Å, RbTmS at 3.1 Å", "V₂MoO₈ ends, before relaxing and in one cell of its face, in O, VO at 0.4 Å, O at 2.1 Å", "the potential has no spin, and was given Y in place of Tm"], "other_endings": [], "bonding": "shortest distance across 2.26 Å (O–Tm, the film's atom first); contacts within 1.17 times their covalent radii and 0.7 Å of both atoms' shortest: O–Tm 11.3 per nm² at 2.26–2.78 Å, V–S 5.7 per nm² at 2.49–3.01 Å, O–Rb 9.9 per nm² at 2.80–3.12 Å, V–Rb 2.8 per nm² at 3.38–3.61 Å", "structure": {"cell_A": [[3.982, 0.0, 0.0], [0.0, 17.773, 0.0], [0.0, 0.0, 61.44]], "symbols": "S Rb Tm S S Rb Tm S S Rb Tm S S Rb Tm S S Rb Tm S S Rb Tm S S Rb Tm S S Rb Tm S S Rb Tm S S Rb Tm S S Rb Tm S S Rb Tm S S Rb Tm S S Rb Tm S O V O O Mo O O O O V O O V O O Mo O O O O V O O V O O Mo O O O O V O O V O O Mo O O O O V O O V O O Mo O O O O V O O V O O Mo O O O O V O O V O O Mo O O O O V O O V O O Mo O O O O V O O V O O Mo O O O O V O O V O O Mo O O O O V O O V O O Mo O O O O V O O V O O Mo O O O O V O O V O O Mo O O O O V O O V O O Mo O O O O V O O V O O Mo O O O O V O", "substrate_atoms": 56, "positions_from_the_learned_potential_A": [[1.99, 0.66, 6.79], [0.0, 6.9, 6.74], [0.0, 2.4, 7.24], [1.99, 4.31, 7.23], [3.98, 2.48, 9.89], [1.99, 8.77, 9.99], [1.99, 4.4, 9.99], [3.98, 6.24, 10.2], [1.99, 4.36, 12.78], [3.98, 1.75, 13.01], [3.98, 6.19, 13.01], [1.99, 8.03, 13.24], [3.98, 6.14, 15.73], [1.99, 3.53, 15.96], [1.99, 7.98, 15.96], [0.0, 0.93, 16.19], [1.99, 7.92, 18.68], [3.98, 5.32, 18.91], [3.98, 0.88, 18.91], [1.99, 2.71, 19.14], [0.01, 0.78, 21.61], [2.0, 7.1, 22.1], [2.0, 2.67, 21.92], [0.01, 4.48, 22.24], [2.01, 2.22, 24.53], [0.02, 17.73, 24.96], [0.05, 3.91, 25.36], [1.99, 5.77, 25.09], [1.99, 9.55, 6.79], [0.0, 15.79, 6.74], [0.0, 11.28, 7.24], [1.99, 13.2, 7.23], [3.98, 11.37, 9.89], [1.99, 17.65, 9.99], [1.99, 13.29, 9.99], [3.98, 15.13, 10.2], [1.99, 13.24, 12.78], [3.98, 10.64, 13.01], [3.98, 15.08, 13.01], [1.99, 16.92, 13.24], [3.98, 15.03, 15.73], [1.99, 12.42, 15.96], [1.99, 16.86, 15.96], [0.0, 9.82, 16.19], [1.99, 16.81, 18.68], [3.98, 14.21, 18.91], [3.98, 9.76, 18.91], [1.99, 11.6, 19.14], [0.0, 9.74, 21.7], [2.0, 16.04, 21.94], [1.99, 11.7, 21.94], [0.0, 13.52, 22.08], [1.98, 11.87, 24.61], [0.02, 9.28, 25.04], [3.97, 13.56, 25.54], [1.95, 15.41, 25.06], [1.84, 17.57, 54.7], [2.18, 15.89, 54.25], [3.77, 1.6, 54.45], [1.98, 1.64, 52.53], [2.24, 1.63, 50.63], [3.93, 1.64, 50.64], [1.76, 17.64, 50.63], [1.98, 15.87, 48.75], [3.93, 1.51, 47.01], [2.35, 1.68, 47.02], [2.0, 17.62, 46.57], [2.0, 1.62, 45.0], [2.34, 17.67, 44.54], [3.92, 17.49, 44.55], [1.98, 17.65, 42.82], [2.26, 17.69, 40.93], [3.95, 17.6, 40.93], [1.79, 1.66, 40.93], [1.98, 17.65, 39.04], [3.93, 17.5, 37.3], [2.35, 17.68, 37.31], [2.0, 1.62, 36.86], [2.0, 17.62, 35.29], [2.34, 15.9, 34.83], [3.92, 1.5, 34.84], [1.98, 1.65, 33.1], [2.23, 1.61, 31.27], [3.93, 1.6, 31.21], [1.75, 17.63, 31.05], [1.93, 15.82, 29.19], [3.88, 1.86, 27.18], [2.26, 1.83, 27.53], [1.99, 17.72, 27.17], [1.84, 14.01, 54.7], [2.18, 12.33, 54.25], [3.77, 15.81, 54.45], [1.98, 15.86, 52.53], [2.24, 15.85, 50.63], [3.93, 15.86, 50.64], [1.76, 14.08, 50.63], [1.98, 12.31, 48.75], [3.93, 15.72, 47.01], [2.35, 15.9, 47.02], [2.0, 14.06, 46.57], [2.0, 15.84, 45.0], [2.34, 14.12, 44.54], [3.92, 13.94, 44.55], [1.98, 14.09, 42.82], [2.26, 14.13, 40.93], [3.95, 14.05, 40.93], [1.79, 15.87, 40.93], [1.98, 14.09, 39.04], [3.93, 13.95, 37.3], [2.35, 14.12, 37.31], [2.0, 15.84, 36.86], [2.0, 14.06, 35.29], [2.34, 12.34, 34.83], [3.92, 15.72, 34.84], [1.98, 15.87, 33.1], [2.18, 15.81, 31.17], [3.88, 15.83, 31.16], [1.75, 14.04, 31.1], [2.03, 12.0, 29.29], [3.84, 15.75, 27.31], [2.22, 16.02, 27.46], [1.87, 13.6, 27.09], [1.84, 10.46, 54.7], [2.18, 8.78, 54.25], [3.77, 12.26, 54.45], [1.98, 12.31, 52.53], [2.24, 12.3, 50.63], [3.93, 12.3, 50.64], [1.76, 10.53, 50.63], [1.98, 8.76, 48.75], [3.93, 12.17, 47.01], [2.35, 12.35, 47.02], [2.0, 10.51, 46.57], [2.0, 12.28, 45.0], [2.34, 10.56, 44.54], [3.92, 10.38, 44.55], [1.98, 10.54, 42.82], [2.26, 10.58, 40.93], [3.95, 10.49, 40.93], [1.79, 12.32, 40.93], [1.98, 10.54, 39.04], [3.93, 10.39, 37.3], [2.35, 10.57, 37.31], [2.0, 12.29, 36.86], [2.0, 10.51, 35.29], [2.34, 8.79, 34.83], [3.92, 12.16, 34.84], [1.98, 12.32, 33.1], [2.23, 12.24, 31.25], [3.93, 12.28, 31.18], [1.75, 10.52, 31.42], [1.86, 9.07, 29.52], [3.85, 11.98, 27.29], [2.21, 11.97, 27.6], [1.86, 10.21, 26.99], [1.84, 6.9, 54.7], [2.18, 5.22, 54.25], [3.77, 8.7, 54.45], [1.98, 8.75, 52.53], [2.24, 8.74, 50.63], [3.93, 8.75, 50.64], [1.76, 6.97, 50.63], [1.98, 5.2, 48.75], [3.93, 8.62, 47.01], [2.35, 8.79, 47.02], [2.0, 6.95, 46.57], [2.0, 8.73, 45.0], [2.34, 7.01, 44.54], [3.92, 6.83, 44.55], [1.98, 6.98, 42.82], [2.26, 7.02, 40.93], [3.95, 6.94, 40.93], [1.79, 8.76, 40.93], [1.98, 6.98, 39.04], [3.93, 6.84, 37.3], [2.35, 7.01, 37.31], [2.0, 8.73, 36.86], [2.0, 6.95, 35.29], [2.34, 5.23, 34.83], [3.92, 8.61, 34.84], [1.98, 8.76, 33.1], [2.28, 8.71, 31.31], [3.97, 8.68, 31.27], [1.81, 6.96, 31.12], [1.98, 5.14, 29.3], [3.85, 8.72, 27.81], [2.24, 8.76, 27.9], [1.83, 7.1, 27.49], [1.84, 3.35, 54.7], [2.18, 1.67, 54.25], [3.77, 5.15, 54.45], [1.98, 5.2, 52.53], [2.24, 5.19, 50.63], [3.93, 5.19, 50.64], [1.76, 3.42, 50.63], [1.98, 1.65, 48.75], [3.93, 5.06, 47.01], [2.35, 5.24, 47.02], [2.0, 3.4, 46.57], [2.0, 5.18, 45.0], [2.34, 3.46, 44.54], [3.92, 3.28, 44.55], [1.98, 3.43, 42.82], [2.26, 3.47, 40.93], [3.95, 3.38, 40.93], [1.79, 5.21, 40.93], [1.98, 3.43, 39.04], [3.93, 3.28, 37.3], [2.35, 3.46, 37.31], [2.0, 5.18, 36.86], [2.0, 3.4, 35.29], [2.34, 1.68, 34.83], [3.92, 5.05, 34.84], [1.98, 5.21, 33.1], [2.23, 5.15, 31.2], [3.93, 5.16, 31.21], [1.74, 3.37, 31.18], [2.11, 1.77, 29.19], [3.86, 5.24, 27.4], [2.24, 5.37, 27.57], [1.85, 3.55, 27.06]], "relaxed_positions_A": [[1.99, 0.66, 6.79], [0.0, 6.9, 6.74], [0.0, 2.4, 7.24], [1.99, 4.31, 7.23], [3.98, 2.48, 9.89], [1.99, 8.77, 9.99], [1.99, 4.4, 9.99], [3.98, 6.24, 10.2], [1.99, 4.36, 12.78], [3.98, 1.75, 13.01], [3.98, 6.19, 13.01], [1.99, 8.03, 13.24], [3.98, 6.14, 15.73], [1.99, 3.53, 15.96], [1.99, 7.98, 15.96], [0.0, 0.93, 16.19], [1.99, 7.92, 18.68], [3.98, 5.32, 18.91], [3.98, 0.88, 18.91], [1.99, 2.71, 19.14], [0.01, 0.79, 21.6], [1.99, 7.05, 22.03], [2.0, 2.62, 21.87], [0.01, 4.37, 22.28], [2.01, 2.22, 24.53], [0.01, 17.72, 24.9], [0.05, 3.88, 25.36], [1.98, 5.68, 25.01], [1.99, 9.55, 6.79], [0.0, 15.79, 6.74], [0.0, 11.28, 7.24], [1.99, 13.2, 7.23], [3.98, 11.37, 9.89], [1.99, 17.65, 9.99], [1.99, 13.29, 9.99], [3.98, 15.13, 10.2], [1.99, 13.24, 12.78], [3.98, 10.64, 13.01], [3.98, 15.08, 13.01], [1.99, 16.92, 13.24], [3.98, 15.03, 15.73], [1.99, 12.42, 15.96], [1.99, 16.86, 15.96], [0.0, 9.82, 16.19], [1.99, 16.81, 18.68], [3.98, 14.21, 18.91], [3.98, 9.76, 18.91], [1.99, 11.6, 19.14], [-0.0, 9.74, 21.68], [1.99, 16.0, 21.88], [1.99, 11.63, 21.85], [-0.0, 13.42, 22.03], [1.95, 12.04, 24.53], [0.0, 9.44, 24.97], [3.95, 13.67, 25.68], [1.94, 15.39, 25.02], [1.84, 17.56, 54.64], [2.19, 15.88, 54.19], [3.78, 1.59, 54.39], [1.99, 1.64, 52.46], [2.25, 1.63, 50.57], [3.94, 1.63, 50.57], [1.77, 17.63, 50.57], [1.99, 15.86, 48.69], [3.93, 1.5, 46.95], [2.35, 1.67, 46.96], [2.01, 17.61, 46.51], [2.0, 1.61, 44.93], [2.35, 17.67, 44.48], [3.93, 17.49, 44.49], [1.99, 17.64, 42.75], [2.26, 17.68, 40.86], [3.95, 17.59, 40.87], [1.79, 1.65, 40.87], [1.99, 17.64, 38.98], [3.93, 17.49, 37.24], [2.35, 17.67, 37.25], [2.01, 1.61, 36.8], [2.0, 17.61, 35.22], [2.35, 15.89, 34.77], [3.93, 1.49, 34.78], [1.99, 1.64, 33.04], [2.23, 1.6, 31.19], [3.93, 1.59, 31.14], [1.76, 17.62, 31.03], [1.95, 15.81, 29.14], [3.88, 1.89, 27.12], [2.25, 1.82, 27.45], [2.01, 17.69, 27.13], [1.84, 14.01, 54.64], [2.19, 12.33, 54.19], [3.78, 15.81, 54.39], [1.99, 15.86, 52.46], [2.25, 15.85, 50.57], [3.94, 15.85, 50.57], [1.77, 14.07, 50.57], [1.99, 12.31, 48.69], [3.93, 15.72, 46.95], [2.35, 15.89, 46.96], [2.01, 14.05, 46.51], [2.0, 15.83, 44.93], [2.35, 14.11, 44.48], [3.93, 13.93, 44.49], [1.99, 14.09, 42.75], [2.26, 14.12, 40.86], [3.95, 14.04, 40.87], [1.79, 15.87, 40.87], [1.99, 14.08, 38.98], [3.93, 13.94, 37.24], [2.35, 14.12, 37.25], [2.01, 15.83, 36.8], [2.0, 14.05, 35.22], [2.35, 12.33, 34.77], [3.93, 15.71, 34.78], [1.99, 15.86, 33.04], [2.18, 15.81, 31.11], [3.88, 15.81, 31.1], [1.76, 14.02, 31.03], [2.02, 11.97, 29.21], [3.85, 15.67, 27.25], [2.22, 15.99, 27.41], [1.87, 13.64, 27.09], [1.84, 10.45, 54.64], [2.19, 8.77, 54.19], [3.78, 12.25, 54.39], [1.99, 12.3, 52.46], [2.25, 12.29, 50.57], [3.94, 12.29, 50.57], [1.77, 10.52, 50.57], [1.99, 8.75, 48.69], [3.93, 12.16, 46.95], [2.35, 12.34, 46.96], [2.01, 10.5, 46.51], [2.0, 12.28, 44.93], [2.35, 10.56, 44.48], [3.93, 10.38, 44.49], [1.99, 10.53, 42.75], [2.26, 10.57, 40.86], [3.95, 10.48, 40.87], [1.79, 12.31, 40.87], [1.99, 10.53, 38.98], [3.93, 10.38, 37.24], [2.35, 10.56, 37.25], [2.01, 12.28, 36.8], [2.0, 10.5, 35.22], [2.35, 8.78, 34.77], [3.93, 12.15, 34.78], [1.99, 12.31, 33.04], [2.22, 12.23, 31.19], [3.92, 12.26, 31.11], [1.74, 10.51, 31.34], [1.88, 9.06, 29.43], [3.85, 12.01, 27.22], [2.2, 11.98, 27.53], [1.87, 10.25, 26.89], [1.84, 6.9, 54.64], [2.19, 5.22, 54.19], [3.78, 8.7, 54.39], [1.99, 8.75, 52.46], [2.25, 8.74, 50.57], [3.94, 8.74, 50.57], [1.77, 6.96, 50.57], [1.99, 5.2, 48.69], [3.93, 8.61, 46.95], [2.35, 8.78, 46.96], [2.01, 6.95, 46.51], [2.0, 8.72, 44.93], [2.35, 7.0, 44.48], [3.93, 6.82, 44.49], [1.99, 6.98, 42.75], [2.26, 7.02, 40.86], [3.95, 6.93, 40.87], [1.79, 8.76, 40.87], [1.99, 6.97, 38.98], [3.93, 6.83, 37.24], [2.35, 7.01, 37.25], [2.01, 8.72, 36.8], [2.0, 6.94, 35.22], [2.35, 5.22, 34.77], [3.93, 8.6, 34.78], [1.99, 8.75, 33.04], [2.25, 8.7, 31.23], [3.95, 8.68, 31.2], [1.79, 6.95, 31.07], [1.98, 5.18, 29.22], [3.87, 8.75, 27.72], [2.26, 8.77, 27.8], [1.86, 7.12, 27.35], [1.84, 3.34, 54.64], [2.19, 1.66, 54.19], [3.78, 5.14, 54.39], [1.99, 5.19, 52.46], [2.25, 5.18, 50.57], [3.94, 5.18, 50.57], [1.77, 3.41, 50.57], [1.99, 1.64, 48.69], [3.93, 5.05, 46.95], [2.35, 5.23, 46.96], [2.01, 3.39, 46.51], [2.0, 5.17, 44.93], [2.35, 3.45, 44.48], [3.93, 3.27, 44.49], [1.99, 3.42, 42.75], [2.26, 3.46, 40.86], [3.95, 3.37, 40.87], [1.79, 5.2, 40.87], [1.99, 3.42, 38.98], [3.93, 3.28, 37.24], [2.35, 3.45, 37.25], [2.01, 5.17, 36.8], [2.0, 3.39, 35.22], [2.35, 1.67, 34.77], [3.93, 5.04, 34.78], [1.99, 5.2, 33.04], [2.23, 5.14, 31.14], [3.93, 5.15, 31.15], [1.76, 3.37, 31.1], [2.1, 1.73, 29.12], [3.86, 5.21, 27.31], [2.24, 5.36, 27.49], [1.84, 3.55, 27.03]], "largest_force_eV_per_A": 0.079}, "notes_on_the_results": {"warnings": ["The slab of V₂MoO₈ carries a field, by which its levels are put 0.24 eV lower at the interface than in its middle. The values are less sure for that.", "Alone, the slab of V₂MoO₈ has states deep in its gap, as a face that isn't fully reconstructed does. Its bare levels, the dipole and the work may therefore be far from a real surface's, and so may the line-up where the crystals hardly bond.", "In r²SCAN's narrower gaps the two crystals' bands overlap, so charge that passes between them may make the offsets too small.", "The crystals have begun to react or mix, and the values include that. These atoms have lost at least half of their shortest bonds to their own crystal, and are bonded to the other: 1 O of V₂MoO₈ (from V to Tm)."]}, "run_times": ["structure search with the learned potential PET-MAD and D3 (221 atoms): 883 s on 16 vCPUs (AMD EPYC).", "r²SCAN+rVV10 potentials and edges of a bulk crystal in our DFT code, 2 runs (4 to 11 atoms): 6 to 14 s each on 16 vCPUs (AMD EPYC, Intel Xeon).", "HSE06 band edges of a bulk crystal in our DFT code (4 atoms): 45 s on 16 vCPUs (AMD EPYC).", "HSE06 band edges of a bulk crystal in our DFT code (11 atoms): 19 s on 16 vCPUs (Intel Xeon).", "r²SCAN+rVV10 relaxation of a slab in our DFT code, 3 runs (56 to 221 atoms): 64 to 730 s each on 16 vCPUs (AMD EPYC, Intel Xeon).", "r²SCAN+rVV10 single point of a slab in our DFT code (221 atoms): 308 s on 60 vCPUs (Intel Xeon).", "r²SCAN+rVV10 single point of a slab in our DFT code, 2 runs (56 to 165 atoms): 52 to 244 s each on 16 vCPUs (Intel Xeon)."]}